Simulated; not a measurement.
{"series": "Diffusion of the host's own atoms along the Σ11 (113)[1-10] symmetric tilt boundary of metals", "what_changes": "the host", "about": "These values are gathered from the members' own records, and the series may have further members that aren't given here. A pair of members is compared in the methods that have both. The methods disagree on it if two put it in opposite orders, each by more than any stated margin, and it's otherwise too close to tell if one is within that margin. Signs are counted likewise. A percentage is null where the mean size is within the margin. Agreement between methods doesn't show that they're right.", "quantities": [{"quantity": "activation energy in the easiest direction, in eV", "methods_and_checks": [{"for": ["Al (fcc)", "Cu (fcc)", "Mo (bcc)", "Rh (fcc)", "Ag (fcc)", "W (bcc)", "Ir (fcc)", "Au (fcc)"], "about": "r²SCAN forms and saddles in the DFT code, from a learned potential's search, with the other methods as single points on those structures, scaled to their own lattices. They're at 0 K, with one defect in a small periodic cell. Each activation energy counts from the lowest state in its own cell, so a boundary that binds the mover can have a higher one than the crystal and still carry more. H, B, C, N and O were made to travel only as interstitials. This sort missed its lab check, of activation energies in metals. Differences between guests in one metal were off by 0.41 eV, or 148% of their measured size. Differences between metals' self-diffusion were off by 0.50 eV, or 54% of their measured size. Most guests' measurements are of the triple product, which includes segregation, and were compared with the route's top over the guest in the perfect crystal. The median of three of our higher-energy boundaries stood for a polycrystal. Each was taken in its easiest direction, though a real polycrystal needs the harder ones too."}, {"for": ["Co (fcc)", "Ni (fcc)", "Pt (fcc)"], "about": "Each activation energy counts from the lowest state in its own cell, so a boundary that binds the mover can have a higher one than the crystal and still carry more. H, B, C, N and O were made to travel only as interstitials. This sort missed its lab check, of activation energies in metals. Differences between guests in one metal were off by 0.41 eV, or 148% of their measured size. Differences between metals' self-diffusion were off by 0.50 eV, or 54% of their measured size. Most guests' measurements are of the triple product, which includes segregation, and were compared with the route's top over the guest in the perfect crystal. The median of three of our higher-energy boundaries stood for a polycrystal. Each was taken in its easiest direction, though a real polycrystal needs the harder ones too."}], "members": [{"member": "Al (fcc)", "r²SCAN": 0.91, "PBEsol": 0.88, "RPBE": 0.77}, {"member": "Co (fcc)"}, {"member": "Ni (fcc)"}, {"member": "Cu (fcc)", "r²SCAN": 1.27, "PBEsol": 1.37, "RPBE": 1.08}, {"member": "Mo (bcc)", "r²SCAN": 2.02, "PBEsol": 2.06, "RPBE": 1.92}, {"member": "Rh (fcc)", "r²SCAN": 2.32, "PBEsol": 2.58, "RPBE": 2.15}, {"member": "Ag (fcc)", "note": "For the Ag interstitial, at the boundary: in this narrow cell it can travel through its periodic image, by a closed row of displaced atoms or by leaving a part of itself behind, which is no lone defect's route. Such forms, and the hops whose proposed paths do so, were set aside. ", "r²SCAN": 0.96, "PBEsol": 1.12, "RPBE": 0.75}, {"member": "W (bcc)", "r²SCAN": 2.64, "PBEsol": 2.57, "RPBE": 2.43}, {"member": "Ir (fcc)", "r²SCAN": 2.58, "PBEsol": 2.83, "RPBE": 2.4}, {"member": "Pt (fcc)"}, {"member": "Au (fcc)", "r²SCAN": 0.6, "PBEsol": 0.8, "RPBE": 0.46}]}, {"quantity": "activation energy in the easiest direction less the perfect crystal's, in eV", "methods_and_checks": [{"for": ["Al (fcc)", "Cu (fcc)", "Mo (bcc)", "Rh (fcc)", "Ag (fcc)", "W (bcc)", "Ir (fcc)", "Au (fcc)"], "about": "r²SCAN forms and saddles in the DFT code, from a learned potential's search, with the other methods as single points on those structures, scaled to their own lattices. They're at 0 K, with one defect in a small periodic cell. Each activation energy counts from the lowest state in its own cell, so a boundary that binds the mover can have a higher one than the crystal and still carry more. H, B, C, N and O were made to travel only as interstitials. This sort missed its lab check, of activation energies in metals. Differences between guests in one metal were off by 0.41 eV, or 148% of their measured size. Differences between metals' self-diffusion were off by 0.50 eV, or 54% of their measured size. Most guests' measurements are of the triple product, which includes segregation, and were compared with the route's top over the guest in the perfect crystal. The median of three of our higher-energy boundaries stood for a polycrystal. Each was taken in its easiest direction, though a real polycrystal needs the harder ones too."}, {"for": ["Co (fcc)", "Ni (fcc)", "Pt (fcc)"], "about": "Each activation energy counts from the lowest state in its own cell, so a boundary that binds the mover can have a higher one than the crystal and still carry more. H, B, C, N and O were made to travel only as interstitials. This sort missed its lab check, of activation energies in metals. Differences between guests in one metal were off by 0.41 eV, or 148% of their measured size. Differences between metals' self-diffusion were off by 0.50 eV, or 54% of their measured size. Most guests' measurements are of the triple product, which includes segregation, and were compared with the route's top over the guest in the perfect crystal. The median of three of our higher-energy boundaries stood for a polycrystal. Each was taken in its easiest direction, though a real polycrystal needs the harder ones too."}], "members": [{"member": "Al (fcc)", "r²SCAN": -0.6, "PBEsol": -0.51, "RPBE": -0.47}, {"member": "Co (fcc)"}, {"member": "Ni (fcc)"}, {"member": "Cu (fcc)", "r²SCAN": -0.69, "PBEsol": -0.7, "RPBE": -0.61}, {"member": "Mo (bcc)", "r²SCAN": -2.39, "PBEsol": -2.16, "RPBE": -2.03}, {"member": "Rh (fcc)", "r²SCAN": -1.38, "PBEsol": -1.49, "RPBE": -1.29}, {"member": "Ag (fcc)", "note": "For the Ag interstitial, at the boundary: in this narrow cell it can travel through its periodic image, by a closed row of displaced atoms or by leaving a part of itself behind, which is no lone defect's route. Such forms, and the hops whose proposed paths do so, were set aside. ", "r²SCAN": -0.48, "PBEsol": -0.6, "RPBE": -0.43}, {"member": "W (bcc)", "r²SCAN": -2.85, "PBEsol": -2.58, "RPBE": -2.44}, {"member": "Ir (fcc)", "r²SCAN": -1.75, "PBEsol": -1.88, "RPBE": -1.66}, {"member": "Pt (fcc)"}, {"member": "Au (fcc)", "r²SCAN": -0.33, "PBEsol": -0.48, "RPBE": -0.31}]}]}